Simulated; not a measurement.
{"formula": "SrTiSi3O9", "space_group": "P-6c2", "property": "surface energy and band edges", "of": {"face": "(1 0 -1 0)", "terminations": ["2 O, with Ti at 0.13 Å beneath it as cut", "2 O, with Sr at 0.55 Å beneath it as cut"]}, "method": {"name": "r²SCAN on a slab", "program": "dft"}, "notes": ["The cut breaks 6.3 Sr–O (2.65 Å) and 6.3 Ti–O (1.95 Å) bonds per nm², for the two new faces together.", "The slab's two sides differ, so its energy and stress are their means, and any pair of numbers is in the order of the terminations.", "The slab is bare and stoichiometric. A learned potential (PET-OMat) chose its cut.", "The remaining notes are on the crystal's structure and ground state.", "In a wide-gap oxide of Ti, V, Nb, Ta, Mo or W, the gap in r²SCAN is typically 0 to 15% below the measured edge of absorption, by our tests."], "caution": "Some of these results are doubtful; see the notes after them.", "values": {"mean_surface_energy_J_per_m2": null, "ionisation_energy_eV": null, "electron_affinity_eV": null}, "structure": {"cell": {"a": 6.515, "c": 9.82}, "sites": [["Sr", "2a", 0, 0, 0], ["Ti", "2c", "1/3", "2/3", 0], ["Si", "6k", 0.4383, 0.0429, 0.25], ["O", "6k", 0.4104, 0.2791, 0.25], ["O", "12l", 0.0978, 0.4086, 0.1124]], "relaxed_in": "r²SCAN", "starting_structure": "a guess, made by putting other elements into a known structure and scaling its cell", "slab": {"atoms": 84, "thickness_A": 16.9, "surface_cell": {"a": 6.52, "b": 9.82, "gamma": 90.0}}}, "ground_state": {"method": "r²SCAN", "program": "dft", "energy_above_hull_meV_per_atom": 8, "magnetic_order": "none"}, "notes_on_the_results": {"notes": ["As cut, the slab has an electric field inside, from a polar cut or from charge that passes between its sides, and it wasn't relaxed. Another termination of this face needn't have one. Such a field tilts a slab's levels, and makes its energy depend on its thickness. So its figures are unreliable, and none is given as a value."], "on_the_method": {"known_error": "None applies, since it gives no value."}}, "run_times": {"this_property": ["The learned potential PET-OMat, first guess at the structure, which DFT may not use (28 atoms): 9 s on 4 vCPUs (AMD EPYC).", "The learned potential PET-OMat, screening and relaxations of candidate slabs, 6 runs: from 2.3 min (at most 128 atoms, 1 face) to 12 min (at most 128 atoms, 9 faces) on 16 vCPUs (Intel Xeon), summing to 31 min.", "r²SCAN single point, 23 runs: from 8 s (56 atoms, 24 k-points) to 11 min (140 atoms, 36 k-points, cell with vacuum) on 16 vCPUs, summing to 68 min.", "r²SCAN single point, 5 runs (28 atoms): from 41 s (48 k-points) to 91 s (56 k-points) on 4 vCPUs (Intel Xeon), summing to 5.0 min.", "r²SCAN relaxation in a fixed cell, 6 runs (cell with vacuum): from 79 s (84 atoms, 6 k-points, 16 steps) to 8.2 min (140 atoms, 8 k-points, 8 steps) on 16 vCPUs, summing to 18 min.", "r²SCAN single point with band energies, 3 runs (bands at 14 k-points, cell with vacuum): from 7.5 min (140 atoms, 10 k-points) to 11 min (168 atoms, 6 k-points) on 16 vCPUs (Intel Xeon), summing to 27 min.", "r²SCAN single point with band energies, 2 runs (28 atoms, bands at 1 k-point): 20 s (18 k-points) and 25 s (48 k-points) on 4 vCPUs (Intel Xeon).", "HSE06 single point with band energies (28 atoms, 18 k-points, bands at 1 k-point): 15 s on 16 vCPUs (AMD EPYC).", "HSE06 single point, 3 runs (cell with vacuum): from 2.7 min (84 atoms, 6 k-points) to 11 min (112 atoms, 6 k-points) on 16 vCPUs, summing to 21 min.", "Together these used 44 vCPU-hours.", "These runs were for 6 cuts of its faces together."]}}